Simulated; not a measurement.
{"material": "amorphous Sb₂₁Si₅Se₇₄", "family": "chalcogenide glasses", "design": {"Ge": 0, "As": 0, "Sb": 21, "Si": 5, "Ga": 0, "chalcogens": {"Se": 100}}, "nominal_atomic_percent": {"Sb": 21, "Si": 5, "Se": 74.0}, "method": "One small cell of this glass. Two learned potentials were used, both NEPs fitted to r²SCAN-D3. The second is the first, fitted further with 1,739 structures of Sb with S, Se or Te. The second quenched this cell from the melt, at the density of its own larger glasses. The first's quench, which is also among the runs, only gave the glass's own record its density. r²SCAN-D3 in the DFT code relaxed the atoms without spin, with the volume held, and HSE06 was run on the result. A gap lies between a cell's highest filled and lowest empty levels at Γ. The gap without tail states leaves about four orbitals per hundred atoms out of each band. The formation energy is from the elements' crystals, with no correction. The quench is many orders of magnitude faster than any real melt's, and the glass has no hydrogen or pores, so a deposited film may be denser or lighter. This composition may crystallise or unmix when it is really melted. The potentials' structures are approximate, which can leave the gaps a little too narrow, and the second's haven't been compared with measurements. No glass with Sb and without Ge was compared with measurements.", "check_against_measurements": "None of these values has been checked against measurements.", "atoms_in_the_cell": {"Sb": 16, "Se": 58, "Si": 4}, "shows_crystalline_order": false, "formation_energy_ev_per_atom": -0.136, "r2scan_gap_ev": null, "r2scan_gap_without_tail_states_ev": 1.642, "hse06_gap_ev": null, "hse06_gap_without_tail_states_ev": 2.174, "relaxation": {"converged": true, "largest_force_left_ev_per_angstrom": 0.031}, "structure_from_the_learned_potential": {"cubic_cell_side_angstrom": 13.433, "positions_angstrom": {"Sb": [[12.228, 9.121, 5.108], [4.453, 0.233, 5.027], [8.415, 10.355, 9.62], [4.729, 10.758, 8.638], [5.975, 7.231, 0.432], [9.533, 6.614, 0.813], [4.951, 3.689, 2.378], [13.358, 12.995, 4.187], [4.081, 0.481, 10.122], [6.043, 12.861, 0.184], [0.977, 5.156, 5.821], [0.262, 0.598, 9.431], [0.772, 10.367, 10.63], [2.37, 10.276, 5.788], [3.221, 4.879, 12.299], [8.615, 10.223, 1.822]], "Se": [[2.703, 12.782, 6.777], [6.254, 4.596, 0.241], [11.894, 5.134, 6.59], [0.366, 8.33, 0.444], [13.189, 10.603, 3.202], [8.163, 2.78, 8.369], [7.607, 7.204, 2.485], [8.415, 4.286, 4.566], [11.783, 11.148, 11.179], [8.992, 9.186, 7.341], [9.971, 11.939, 5.418], [6.594, 1.542, 2.995], [2.771, 5.553, 1.49], [12.778, 5.321, 2.383], [3.991, 7.468, 2.095], [8.689, 0.833, 9.589], [7.774, 2.037, 4.941], [1.448, 10.299, 13.164], [2.017, 1.8, 10.907], [9.426, 3.548, 11.785], [5.994, 10.878, 6.297], [10.84, 0.211, 4.033], [5.73, 2.226, 11.117], [3.666, 2.044, 0.748], [12.125, 2.633, 9.087], [11.133, 6.908, 2.896], [2.813, 2.21, 4.322], [4.738, 9.664, 4.768], [13.275, 7.991, 10.268], [1.017, 7.682, 5.008], [2.927, 9.027, 7.994], [9.619, 9.005, 13.201], [0.455, 0.554, 1.818], [11.835, 2.786, 6.771], [10.277, 7.488, 8.281], [12.283, 13.41, 11.563], [4.489, 2.563, 7.515], [6.131, 10.419, 1.101], [4.313, 5.796, 5.588], [3.552, 12.371, 2.926], [10.867, 2.489, 13.287], [9.899, 3.242, 1.876], [7.47, 12.586, 8.489], [12.927, 10.597, 7.278], [8.898, 6.504, 9.935], [11.867, 3.29, 3.142], [7.725, 5.22, 6.598], [6.33, 6.957, 5.886], [11.255, 12.267, 7.391], [10.65, 5.461, 11.128], [5.526, 5.463, 9.302], [4.199, 12.075, 11.963], [0.614, 4.954, 12.092], [6.206, 9.011, 9.84], [9.465, 12.602, 0.98], [1.919, 5.258, 8.264], [3.277, 7.37, 11.542], [8.348, 12.685, 12.35]], "Si": [[2.605, 0.949, 2.438], [1.048, 7.181, 12.018], [4.067, 4.827, 7.655], [6.028, 3.229, 9.093]]}}, "structure_relaxed_by_dft": {"cubic_cell_side_angstrom": 13.433, "positions_angstrom": {"Sb": [[12.053, 9.297, 5.193], [4.675, 0.152, 5.048], [8.41, 10.142, 9.482], [4.765, 10.665, 8.597], [5.751, 7.67, 0.666], [9.098, 6.449, 1.483], [5.116, 3.863, 2.27], [13.371, 12.854, 4.09], [4.154, 0.286, 10.427], [6.32, 12.802, 0.273], [1.007, 5.247, 5.856], [0.428, 0.838, 9.446], [0.412, 10.399, 10.379], [2.448, 10.242, 5.716], [2.96, 4.893, 12.479], [8.95, 10.285, 2.131]], "Se": [[3.003, 12.626, 6.777], [5.909, 5.09, 0.021], [11.971, 5.026, 6.586], [13.402, 8.286, 0.174], [12.956, 10.507, 3.063], [8.202, 2.475, 8.142], [7.062, 7.227, 2.876], [8.862, 4.155, 4.553], [11.501, 11.542, 10.733], [8.673, 9.061, 7.049], [9.991, 12.104, 5.439], [7.001, 1.906, 2.39], [2.665, 5.536, 1.686], [12.438, 5.91, 2.165], [3.425, 7.732, 1.921], [8.998, 0.654, 9.378], [7.534, 2.166, 4.652], [1.011, 10.27, 12.922], [2.142, 1.851, 11.094], [9.163, 3.979, 11.752], [6.107, 10.716, 6.183], [10.909, 0.316, 4.01], [5.985, 1.96, 11.253], [3.623, 2.206, 0.805], [12.027, 2.65, 9.309], [10.707, 6.776, 3.527], [3.015, 2.171, 4.453], [4.765, 9.35, 4.833], [13.19, 7.942, 9.976], [0.814, 7.753, 5.097], [2.93, 9.015, 7.968], [9.395, 8.668, 0.181], [0.527, 0.606, 1.838], [11.84, 2.713, 6.955], [10.631, 8.027, 7.89], [12.899, 13.23, 11.612], [4.475, 2.307, 7.763], [6.408, 10.728, 1.872], [4.616, 5.4, 5.663], [3.645, 12.437, 2.909], [10.742, 2.472, 12.552], [10.536, 2.695, 1.479], [7.266, 12.484, 8.882], [13.048, 10.914, 7.06], [9.156, 6.902, 9.532], [12.516, 3.59, 2.385], [8.224, 5.242, 6.52], [6.466, 6.793, 6.211], [11.049, 12.235, 7.536], [10.166, 6.132, 11.471], [5.611, 5.151, 9.388], [4.243, 11.991, 12.356], [0.319, 4.945, 12.05], [6.181, 8.966, 9.981], [9.683, 12.392, 0.778], [1.944, 5.096, 8.3], [3.075, 7.337, 11.628], [8.382, 12.123, 12.266]], "Si": [[2.665, 1.028, 2.51], [0.794, 7.129, 11.832], [4.089, 4.598, 7.757], [6.157, 2.929, 9.2]]}}, "notes_on_the_results": {"why_null": "Values of r2scan_gap_ev and hse06_gap_ev that aren't known to be sound are left out."}, "run_times": ["the first learned potential's quench at 0.5 K/ps in LAMMPS, 4 melts to a run, 4 runs (400 atoms): 4,707 to 5,686 s each on 4 vCPUs (AMD EPYC).", "the second learned potential's quench at 0.5 K/ps in LAMMPS, 16 melts to a run: 4,689 s on 16 vCPUs (Intel Xeon).", "the second learned potential's quench of small cells in LAMMPS, 6 cells to a run: 188 s on 8 vCPUs (AMD EPYC).", "r²SCAN-D3 relaxation of the atoms in the DFT code, 6 cells to a run: 624 s on 16 vCPUs (Intel Xeon).", "HSE06 single point, 6 cells to a run: 381 s on 16 vCPUs (Intel Xeon).", "r²SCAN-D3 single point, 6 cells to a run: 61 s on 16 vCPUs (Intel Xeon)."]}